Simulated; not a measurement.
{"formula": "Ba2LaNbO6", "space_group": "I4/m", "property": "orbital make-up of the electronic states", "method": {"name": "r²SCAN, with Löwdin's projections of the states", "program": "our DFT code", "known_error": "In our tests on 61 crystals, our DFT code and VASP agreed within 0.05 eV on a centre and 1 point on a share nine times in ten, but another choice of orbitals often changes a share by 10 to 60% of itself, and typically moves a centre by 0.1 eV, or by 0.3 for an early metal's d and 0.7 for a metal's p."}, "notes": ["Our DFT code projects the states on free atoms' orbitals, made orthogonal by Löwdin's method, and our own script averages over energy, so counts and shares are approximate.", "A shell's centre is the mean energy of the middle 80% of its filled states, over all its element's atoms, and its marks are the means around their 10% and 90% points. Its count includes its share of the bonds, so a formally empty shell has one too.", "What a shell has below the lowest energy that is counted, as in the 2s bands of N, O and F, is left out, so its count can be short.", "Energies are from the valence-band top, and states are counted down to −12 eV, or −17 for Ba 5p. A shell may have gaps between its marks, so its centre is a mean and needn't be a level. Weight in a distant band can pull a mark far out, and the centre too.", "The shares of the highest filled and the lowest empty state are means over any states that are degenerate with them. Those within 0.3 eV can differ, since a flatter band nearby can outweigh that state.", "The rest of the states lies in shells that aren't named, such as most elements' outer s, or in no orbital, as between the atoms. Most metals' empty p shells aren't projected on, so their neighbours' counts and shares take in part of that weight.", "The empty d shell of Ba is projected on for the shares, and not for the counts.", "The d shells of Ba and La are wide enough to take in part of the neighbours' states, so their weight in the filled states can be too high.", "The f shell of La is empty in the free atom, so its count is mixed in from other states, and its weight in the filled states depends much on the projection.", "These states are calculated without spin–orbit coupling, which would split Ba 5p.", "The remaining notes are on the crystal's structure and ground state.", "In a wide-gap oxide of Ti, V, Nb, Ta, Mo or W, the gap in r²SCAN is typically 0 to 15% below the measured edge of absorption, by our tests."], "structure": {"cell": {"a": 6.075, "c": 8.765}, "sites": [["Ba", "4d", 0, 0.5, 0.25], ["La", "2a", 0, 0, 0], ["Nb", "2b", 0, 0, 0.5], ["O", "4e", 0, 0, 0.271], ["O", "8h", 0.2201, 0.326, 0]], "relaxed_in": "r²SCAN", "starting_structure": "a guess, made by putting other elements into another crystal's structure, and relaxing or resizing it with learned potentials"}, "values": {"filled_shells": {"Ba 5p": {"electrons_per_atom": 5.9, "centre_eV": -10.81, "lower_mark_eV": -11.0, "upper_mark_eV": -10.3}, "La 5d": {"electrons_per_atom": 1.3, "centre_eV": -2.18, "lower_mark_eV": -5.7, "upper_mark_eV": -0.8}, "La 4f": {"electrons_per_atom": 0.3, "centre_eV": -1.13, "lower_mark_eV": -2.9, "upper_mark_eV": -0.3}, "Nb 4d": {"electrons_per_atom": 2.5, "centre_eV": -3.02, "lower_mark_eV": -3.6, "upper_mark_eV": -2.5}, "O 2p": {"electrons_per_atom": 5.0, "centre_eV": -1.49, "lower_mark_eV": -3.2, "upper_mark_eV": -0.3}}, "shares_within_0.3_eV_of_the_valence_band_top_percent": {"O 2p": 92, "Ba 5d": 2, "La 4f": 1, "the rest": 4}, "shares_within_0.3_eV_of_the_conduction_band_bottom_percent": {"Nb 4d": 58, "La 5d": 22, "Ba 5d": 8, "O 2p": 8, "La 4f": 1, "the rest": 3}, "shares_of_the_highest_filled_state_percent": {"O 2p": 94, "Ba 5d": 1, "La 4f": 1, "the rest": 4}, "shares_of_the_lowest_empty_state_percent": {"Nb 4d": 62, "La 5d": 24, "Ba 5d": 9, "O 2p": 3, "the rest": 3}}, "ground_state": {"method": "r²SCAN", "program": "our DFT code", "energy_above_hull_meV_per_atom": 0, "magnetic_order": "none"}, "notes_on_the_results": {"notes": ["The highest energy at which Ba 5p holds most of the states is −10.53 eV, and the next band begins 6.70 eV above that."]}, "run_times": {"this_property": ["Our DFT code, r²SCAN single point with density of states, 2 runs (10 atoms, 6×6×6 k-mesh, 13×13×13 k-mesh for the density of states): 18 to 26 s each on 16 vCPUs (AMD EPYC).", "Of these, the runs added for the analysis of the shells (methods run: r²SCAN) used 6.9 vCPU-minutes.", "Of these, the runs added for the analysis of the band edges (methods run: r²SCAN) used 4.8 vCPU-minutes.", "A calculation may also rest on runs that weren't added for it."]}}